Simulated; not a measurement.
{"material": "Pa-3 RuSe₂(100) on I-42d AgGaS₂(101)", "family": "junctions of semiconductors and insulators", "design": {"substrate": "AgGaS2", "film": "RuSe2", "fit": 1}, "method": "One abrupt interface between two stoichiometric slabs in vacuum, at 0 K, with the film strained to the substrate. Indices are on the axes of each space group's standard setting. Each crystal was relaxed beforehand in r²SCAN+rVV10 in VASP. The learned potential PET-MAD ranked its faces and endings, and with D3 chose the arrangement, and but for magnetic metals and some other magnets set the film's thinning and inner displacements and each slab's far face, which DFT holds as they are. r²SCAN+rVV10 in our DFT code (PAW, 480 eV, dipole correction) relaxed up to 6 Å on each side of the interface, and the same atoms of each slab alone, for up to three pairs of endings. The values are those of the pair with the highest work of separation less the cost of its two cuts, which is the potential's less what the bare slabs gain in DFT. Band edges are those of the unstrained bulk crystals in HSE06, plus any spin–orbit shift from r²SCAN in VASP, lined up by the atoms' potentials in each slab's middle, and followed to the interface along any field there.", "check_against_measurements": {"summary": "The valence offsets were compared with published measurements on 103 pairs, whatever face was measured, and the conduction offsets on 40, many of them derived from measured gaps. They were 0.91 and 0.93 eV off (root mean square). Half of the valence offsets were within 0.38 eV, but 19 missed by over 1 eV, and the worst by 3.9 eV. Sorted afterwards, those with a face that is said to be made neutral by a partly filled plane, or with a warning of a field, did no better than predicting no change, and those with a gap of over 6 eV were about 1.2 eV off. The work and the dipole are unchecked. About a fifth of the library was added after this comparison: most of its magnets, ordered alloys and semimetals, every crystal of over 24 atoms, and those with Pr, Nd or a noble gas.", "properties": {"valence offset": {"bar": "missed, with a mean error in a change of 0.92 eV, against a bar of 0.35 and 1.76 for predicting no change", "least_change_taken_as_resolved": "0.95 eV"}, "conduction offset": {"bar": "missed, with a mean error in a change of 0.70 eV, against a bar of 0.35 and 1.42 for predicting no change", "least_change_taken_as_resolved": "0.95 eV"}}}, "known_limit": "Our DFT code often warns that a k-mesh, which is shifted off Γ, lacks the crystal's symmetry. For 107 bulk crystals with that warning, the HSE06 gaps were within 0.1 eV of VASP's. Its effect on the slabs is untested.", "warnings": ["Nothing tests how far the two crystals would react in time, or whether this interface could be grown. Other faces, endings or oxygen contents can give very different values."], "substrate": {"formula": "AgGaS2", "space_group": "I-42d", "lattice_lengths_A": [5.735, 5.735, 10.313], "face": "(101)", "cells_in_the_ending": 1, "outer_planes_before_relaxing": "S, Ga at 0.4 Å, S at 1.1 Å, Ga at 1.7 Å", "on_the_relaxed_bare_face": "each element's outermost atom lies at a depth of 0.0 Å for S, 1.0 Å for Ga and 2.8 Å for Ag", "hse06_gap_eV": 2.27, "r2scan_rvv10_gap_without_spin_orbit_coupling_eV": 1.56, "spin_orbit_coupling_included": true, "bare_ionisation_energy_eV": 6.58, "bare_electron_affinity_eV": 4.31}, "film": {"formula": "RuSe2", "space_group": "Pa-3", "lattice_lengths_A": [5.957, 5.957, 5.957], "face": "(100)", "cells_in_the_ending": 1, "outer_planes_before_relaxing": "Se₂, Ru₂ at 0.7 Å, Se₂ at 1.4 Å, Se₂ at 3.0 Å", "on_the_relaxed_bare_face": "each element's outermost atom lies at a depth of 0.0 Å for Se and 0.9 Å for Ru", "note": "The lattice lengths are the unstrained crystal's, and the bare levels the strained film's.", "hse06_gap_eV": 1.23, "r2scan_rvv10_gap_without_spin_orbit_coupling_eV": 0.47, "spin_orbit_coupling_included": true, "bare_ionisation_energy_eV": 5.95, "bare_electron_affinity_eV": 4.72}, "fit": "2 cells of RuSe₂(100) on 2 of AgGaS₂(101), with [010] along [010], in 67.7 Å² and 176 atoms; the film is strained by −0.9% and −3.7% in the plane and +1.1% along its normal", "values": {"valence_offset_eV": -0.05, "conduction_offset_eV": -1.1, "work_of_separation_J_per_m2": 0.61, "shortest_distance_across_A": 2.42, "interface_dipole_eV": -0.69, "alignment": "between types I and II, as the two valence edges are nearly level"}, "standard_errors": {}, "definitions": {"valence_offset_eV": "The film's valence edge less the substrate's.", "conduction_offset_eV": "The film's conduction edge less the substrate's.", "work_of_separation_J_per_m2": "The energy to part the interface into two relaxed slabs, with the film still strained.", "shortest_distance_across_A": "The shortest distance between an atom of the substrate and one of the film.", "interface_dipole_eV": "How far joining raises the film's levels against the substrate's, from where a common vacuum level puts them."}, "search": ["the learned potential PET-MAD, with D3's dispersion, relaxed 32 placings of 2 pairs of endings, and has a work of separation of 0.67 J/m² for this one", "AgGaS₂ ends, before relaxing and in one cell of its face, in S, Ga at 0.4 Å, S at 1.1 Å, Ga at 1.7 Å", "RuSe₂ ends, before relaxing and in one cell of its face, in Se₂, Ru₂ at 0.7 Å, Se₂ at 1.4 Å, Se₂ at 3.0 Å"], "other_endings": ["in the same DFT with AgGaS₂ ending in Ag, S at 0.6 Å, Ag at 1.3 Å, S at 2.1 Å, which ranks 0.06 J/m² behind: valence offset +0.01 eV, conduction offset −1.03 eV, dipole −0.26 eV and work of separation 0.54 J/m², with a bare ionisation energy of 6.22 eV for AgGaS₂ and Ru–S nearest across (its joined cell's furthest atom, of Ag, moved 1.20 Å; less sure, for a rearranged joined cell)"], "bonding": "shortest distance across 2.42 Å (Ru–S, the film's atom first); contacts within 1.17 times their covalent radii and 0.7 Å of both atoms' shortest: Ru–S 4.4 per nm² at 2.42–2.68 Å, Ru–Ga 1.5 per nm² at 2.43 Å, Se–Ga 1.5 per nm² at 2.49 Å", "structure": {"cell_A": [[5.735, 0.0, 0.0], [0.0, 11.8, 0.0], [0.0, 0.0, 61.44]], "symbols": "Ag S Ag S Ga S Ga S Ag S Ag S Ga S Ga S Ag S Ag S Ga S Ga S Ag S Ag S Ga S Ga S Ag S Ag S Ga S Ga S Ag S Ag S Ga S Ga S Ag S Ag S Ga S Ga S Ag S Ag S Ga S Ga S Ag S Ag S Ga S Ga S Ag S Ag S Ga S Ga S Se Se Ru Ru Se Se Se Se Ru Ru Se Se Se Se Ru Ru Se Se Se Se Ru Ru Se Se Se Se Ru Ru Se Se Se Se Ru Ru Se Se Se Se Ru Ru Se Se Se Se Ru Ru Se Se Se Se Ru Ru Se Se Se Se Ru Ru Se Se Se Se Ru Ru Se Se Se Se Ru Ru Se Se Se Se Ru Ru Se Se Se Se Ru Ru Se Se Se Se Ru Ru Se Se Se Se Ru Ru Se Se", "substrate_atoms": 80, "positions_from_the_learned_potential_A": [[2.69, 4.28, 7.33], [0.87, 5.69, 6.87], [5.45, 1.11, 8.11], [4.42, 3.37, 8.64], [0.08, 5.21, 8.9], [1.68, 1.09, 9.63], [2.86, 2.94, 10.28], [1.43, 4.65, 10.7], [0.02, 0.66, 11.5], [4.08, 2.48, 12.15], [5.73, 4.3, 12.77], [1.43, 0.33, 13.59], [2.87, 2.05, 14.03], [1.65, 3.87, 14.65], [2.87, 5.69, 15.28], [4.3, 1.51, 15.72], [5.73, 3.44, 16.53], [4.08, 5.26, 17.16], [2.87, 1.19, 17.79], [1.43, 3.12, 18.6], [2.87, 4.83, 19.04], [4.52, 0.76, 19.67], [5.73, 2.58, 20.29], [4.3, 4.3, 20.73], [2.87, 0.33, 21.54], [1.22, 2.15, 22.17], [2.87, 3.97, 22.8], [4.3, 0.0, 23.61], [5.73, 1.72, 24.05], [4.52, 3.54, 24.68], [5.73, 5.37, 25.3], [1.41, 1.18, 25.72], [2.46, 3.36, 26.21], [1.14, 5.19, 27.32], [5.49, 0.99, 27.76], [4.16, 3.09, 28.12], [5.56, 4.61, 29.14], [1.83, 0.39, 29.12], [2.77, 2.33, 29.65], [0.75, 2.98, 30.45], [5.55, 10.18, 7.33], [3.74, 11.59, 6.87], [2.59, 7.01, 8.11], [1.55, 9.27, 8.64], [2.95, 11.11, 8.9], [4.55, 6.99, 9.63], [5.73, 8.84, 10.28], [4.29, 10.55, 10.7], [2.89, 6.56, 11.5], [1.22, 8.38, 12.15], [2.87, 10.2, 12.77], [4.3, 6.23, 13.59], [5.73, 7.95, 14.03], [4.52, 9.77, 14.65], [5.73, 11.59, 15.28], [1.43, 7.41, 15.72], [2.87, 9.34, 16.53], [1.22, 11.16, 17.16], [5.73, 7.09, 17.79], [4.3, 9.02, 18.6], [5.73, 10.73, 19.04], [1.65, 6.66, 19.67], [2.87, 8.48, 20.29], [1.43, 10.2, 20.73], [5.73, 6.23, 21.54], [4.08, 8.05, 22.17], [5.73, 9.87, 22.8], [1.43, 5.9, 23.61], [2.87, 7.62, 24.05], [1.65, 9.44, 24.68], [2.87, 11.27, 25.3], [4.21, 6.99, 25.82], [0.16, 8.74, 26.63], [4.29, 10.7, 26.97], [3.12, 6.65, 28.32], [1.63, 8.69, 28.69], [3.14, 10.41, 28.89], [4.58, 6.21, 30.32], [0.34, 8.75, 30.62], [4.79, 10.77, 30.43], [4.64, 5.88, 54.57], [0.47, 2.93, 54.57], [1.07, 5.11, 53.68], [4.05, 2.16, 53.68], [3.32, 4.44, 53.13], [1.8, 7.39, 53.14], [4.67, 7.43, 51.54], [0.45, 4.48, 51.53], [1.13, 2.26, 50.82], [4.0, 5.21, 50.81], [3.32, 2.98, 50.07], [1.81, 5.93, 50.07], [4.67, 5.92, 48.53], [0.46, 2.97, 48.53], [1.13, 5.21, 47.79], [4.0, 2.26, 47.79], [3.32, 4.5, 47.06], [1.8, 7.45, 47.06], [4.67, 7.45, 45.52], [0.46, 4.5, 45.52], [1.13, 2.26, 44.79], [3.99, 5.21, 44.79], [3.32, 2.97, 44.05], [1.8, 5.92, 44.05], [4.67, 5.92, 42.51], [0.46, 2.97, 42.51], [1.13, 5.21, 41.77], [4.0, 2.26, 41.77], [3.32, 4.5, 41.04], [1.8, 7.45, 41.04], [4.67, 7.45, 39.5], [0.46, 4.5, 39.5], [1.13, 2.26, 38.76], [3.99, 5.21, 38.77], [3.32, 2.97, 38.03], [1.8, 5.92, 38.03], [4.67, 5.91, 36.47], [0.46, 2.96, 36.47], [1.14, 5.2, 35.75], [4.0, 2.26, 35.71], [3.34, 4.5, 34.95], [1.79, 7.44, 35.07], [4.63, 7.42, 33.48], [0.47, 4.52, 33.43], [1.16, 2.26, 32.76], [3.99, 5.22, 32.7], [3.36, 2.97, 32.01], [1.77, 5.95, 32.0], [4.64, 11.78, 54.57], [0.47, 8.83, 54.57], [1.07, 11.01, 53.68], [4.05, 8.06, 53.68], [3.32, 10.34, 53.13], [1.8, 1.49, 53.14], [4.67, 1.53, 51.54], [0.45, 10.38, 51.53], [1.13, 8.16, 50.82], [4.0, 11.11, 50.81], [3.32, 8.88, 50.07], [1.81, 0.03, 50.07], [4.67, 0.02, 48.53], [0.46, 8.87, 48.53], [1.13, 11.11, 47.79], [4.0, 8.16, 47.79], [3.32, 10.4, 47.06], [1.8, 1.55, 47.06], [4.67, 1.55, 45.52], [0.46, 10.4, 45.52], [1.13, 8.16, 44.79], [3.99, 11.11, 44.79], [3.32, 8.87, 44.05], [1.8, 0.02, 44.05], [4.67, 0.02, 42.51], [0.46, 8.87, 42.51], [1.13, 11.11, 41.77], [4.0, 8.16, 41.77], [3.32, 10.4, 41.04], [1.8, 1.55, 41.04], [4.67, 1.55, 39.5], [0.46, 10.4, 39.5], [1.13, 8.16, 38.76], [3.99, 11.11, 38.77], [3.32, 8.87, 38.03], [1.8, 0.02, 38.03], [4.66, 0.03, 36.47], [0.45, 8.87, 36.51], [1.12, 11.11, 35.77], [3.99, 8.15, 35.78], [3.31, 10.4, 35.01], [1.8, 1.55, 34.99], [4.69, 1.5, 33.37], [0.44, 10.36, 33.5], [1.09, 8.12, 32.85], [3.97, 11.0, 32.73], [3.23, 8.8, 32.1], [1.77, 11.78, 32.05]], "relaxed_positions_A": [[2.69, 4.28, 7.33], [0.87, 5.69, 6.87], [5.45, 1.11, 8.11], [4.42, 3.37, 8.64], [0.08, 5.21, 8.9], [1.68, 1.09, 9.63], [2.86, 2.94, 10.28], [1.43, 4.65, 10.7], [0.02, 0.66, 11.5], [4.08, 2.48, 12.15], [5.73, 4.3, 12.77], [1.43, 0.33, 13.59], [2.87, 2.05, 14.03], [1.65, 3.87, 14.65], [2.87, 5.69, 15.28], [4.3, 1.51, 15.72], [5.73, 3.44, 16.53], [4.08, 5.26, 17.16], [2.87, 1.19, 17.79], [1.43, 3.12, 18.6], [2.87, 4.83, 19.04], [4.52, 0.76, 19.67], [5.73, 2.58, 20.29], [4.3, 4.3, 20.73], [2.87, 0.33, 21.54], [1.22, 2.15, 22.17], [2.87, 3.97, 22.8], [4.3, 0.0, 23.61], [5.73, 1.72, 24.05], [4.52, 3.54, 24.68], [5.73, 5.37, 25.3], [1.42, 1.17, 25.74], [2.47, 3.36, 26.23], [1.15, 5.2, 27.31], [5.55, 0.93, 27.76], [4.19, 3.0, 28.11], [5.53, 4.61, 29.08], [1.8, 0.38, 29.26], [2.81, 2.33, 29.69], [0.8, 3.08, 30.48], [5.55, 10.18, 7.33], [3.74, 11.59, 6.87], [2.59, 7.01, 8.11], [1.55, 9.27, 8.64], [2.95, 11.11, 8.9], [4.55, 6.99, 9.63], [5.73, 8.84, 10.28], [4.29, 10.55, 10.7], [2.89, 6.56, 11.5], [1.22, 8.38, 12.15], [2.87, 10.2, 12.77], [4.3, 6.23, 13.59], [5.73, 7.95, 14.03], [4.52, 9.77, 14.65], [5.73, 11.59, 15.28], [1.43, 7.41, 15.72], [2.87, 9.34, 16.53], [1.22, 11.16, 17.16], [5.73, 7.09, 17.79], [4.3, 9.02, 18.6], [5.73, 10.73, 19.04], [1.65, 6.66, 19.67], [2.87, 8.48, 20.29], [1.43, 10.2, 20.73], [5.73, 6.23, 21.54], [4.08, 8.05, 22.17], [5.73, 9.87, 22.8], [1.43, 5.9, 23.61], [2.87, 7.62, 24.05], [1.65, 9.44, 24.68], [2.87, 11.27, 25.3], [4.22, 7.0, 25.82], [0.16, 8.76, 26.63], [4.25, 10.71, 27.0], [3.15, 6.67, 28.26], [1.62, 8.68, 28.69], [3.11, 10.4, 28.93], [4.57, 6.2, 30.29], [0.28, 8.66, 30.62], [4.8, 10.81, 30.44], [4.63, 5.88, 54.57], [0.46, 2.93, 54.57], [1.06, 5.11, 53.68], [4.04, 2.16, 53.68], [3.31, 4.43, 53.13], [1.79, 7.38, 53.13], [4.66, 7.42, 51.53], [0.44, 4.47, 51.53], [1.12, 2.25, 50.81], [3.99, 5.21, 50.81], [3.31, 2.97, 50.07], [1.8, 5.92, 50.07], [4.66, 5.91, 48.53], [0.44, 2.96, 48.53], [1.12, 5.2, 47.79], [3.99, 2.25, 47.79], [3.31, 4.49, 47.06], [1.79, 7.44, 47.06], [4.65, 7.44, 45.52], [0.44, 4.49, 45.52], [1.12, 2.25, 44.78], [3.98, 5.2, 44.78], [3.31, 2.96, 44.04], [1.79, 5.91, 44.04], [4.66, 5.91, 42.51], [0.44, 2.96, 42.51], [1.12, 5.2, 41.77], [3.99, 2.25, 41.77], [3.31, 4.49, 41.04], [1.79, 7.44, 41.04], [4.65, 7.44, 39.5], [0.44, 4.49, 39.5], [1.12, 2.25, 38.76], [3.98, 5.2, 38.76], [3.31, 2.96, 38.02], [1.79, 5.91, 38.02], [4.66, 5.91, 36.49], [0.44, 2.96, 36.47], [1.13, 5.2, 35.77], [3.99, 2.25, 35.71], [3.33, 4.5, 34.97], [1.79, 7.43, 35.08], [4.62, 7.43, 33.51], [0.48, 4.54, 33.47], [1.16, 2.26, 32.75], [3.99, 5.22, 32.71], [3.37, 2.99, 32.03], [1.77, 5.96, 32.0], [4.63, 11.78, 54.57], [0.46, 8.83, 54.57], [1.06, 11.01, 53.68], [4.04, 8.06, 53.68], [3.31, 10.33, 53.13], [1.79, 1.48, 53.13], [4.66, 1.52, 51.53], [0.44, 10.37, 51.53], [1.12, 8.15, 50.81], [3.99, 11.11, 50.81], [3.31, 8.87, 50.07], [1.8, 0.02, 50.07], [4.66, 0.01, 48.53], [0.44, 8.86, 48.53], [1.12, 11.1, 47.79], [3.99, 8.15, 47.79], [3.31, 10.39, 47.06], [1.79, 1.54, 47.06], [4.65, 1.54, 45.52], [0.44, 10.39, 45.52], [1.12, 8.15, 44.78], [3.98, 11.1, 44.78], [3.31, 8.86, 44.04], [1.79, 0.01, 44.04], [4.66, 0.01, 42.51], [0.44, 8.86, 42.51], [1.12, 11.1, 41.77], [3.99, 8.15, 41.77], [3.31, 10.39, 41.04], [1.79, 1.54, 41.04], [4.65, 1.54, 39.5], [0.44, 10.39, 39.5], [1.12, 8.15, 38.76], [3.98, 11.1, 38.76], [3.31, 8.86, 38.02], [1.79, 0.01, 38.02], [4.64, 0.02, 36.48], [0.44, 8.86, 36.51], [1.1, 11.1, 35.76], [3.98, 8.14, 35.79], [3.3, 10.38, 35.02], [1.79, 1.54, 35.02], [4.7, 1.5, 33.4], [0.4, 10.33, 33.51], [1.08, 8.13, 32.85], [3.93, 10.99, 32.69], [3.22, 8.77, 32.06], [1.83, 11.88, 32.13]], "largest_force_eV_per_A": 0.068}, "run_times": ["structure search with the learned potential PET-MAD and D3 (176 atoms): 393 s on 16 vCPUs (AMD EPYC).", "r²SCAN+rVV10 potentials and edges of a bulk crystal in our DFT code, 2 runs (8 to 12 atoms): 6 s each on 16 vCPUs (AMD EPYC).", "HSE06 band edges of a bulk crystal in our DFT code, 2 runs (8 to 12 atoms): 11 to 13 s each on 16 vCPUs (AMD EPYC).", "r²SCAN+rVV10 relaxation of a slab in our DFT code, 5 runs (80 to 176 atoms): 64 to 1,897 s each on 16 vCPUs (AMD EPYC).", "r²SCAN+rVV10 single point of a slab in our DFT code, 5 runs (80 to 176 atoms): 33 to 380 s each on 16 vCPUs (AMD EPYC)."]}